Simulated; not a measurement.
{"series": "Adsorption of the hydrides of Si, P, S and Cl on GaN(10-10), with one F on each top Ga and one H on each top N", "what_changes": "the element", "about": "These values are gathered from the members' own records, and the series may have further members that aren't given here. A pair of members is compared in the methods that have both. The methods disagree on it if two put it in opposite orders, each by more than any stated margin, and it's otherwise too close to tell if one is within that margin. Signs are counted likewise. A percentage is null where the mean size is within the margin. Agreement between methods doesn't show that they're right.", "quantities": [{"quantity": "adsorption energy, in eV", "methods_and_checks": ["Plane-wave PAW DFT, with one adsorbate in a periodic slab's cell. A learned potential proposed the poses, r²SCAN+rVV10 relaxed the best, and the other functionals took its lowest structure, which they relaxed again on metals and left as it was elsewhere, so another form may be lower in them. Each value is for the lowest structure found in which the adsorbate stays whole, counted from the clean slab and the free adsorbate, and is negative for binding. A member that reacted in every start, or in effect in its lowest structure, is missing. Reactions weren't searched for and no barrier was calculated, so a member with no remark on a lower product may be only metastable too. Members can also differ in their cell, as each one's coverage shows, and unlike surfaces in their slab's thickness and in how fully they're ended."], "members": [{"member": "SiH4", "note": "1.0 per nm²; no bond to the surface; its class is unchecked against measurements", "r²SCAN+rVV10": -0.32, "rev-vdW-DF2": -0.28, "RPBE-D3": -0.29, "HSE06-D3": -0.36, "ωB97M-V": -0.35}, {"member": "PH3", "note": "1.0 per nm²; no bond to the surface; its class is unchecked against measurements", "r²SCAN+rVV10": -0.44, "rev-vdW-DF2": -0.38, "RPBE-D3": -0.38, "HSE06-D3": -0.49, "ωB97M-V": -0.45}, {"member": "H2S", "note": "1.0 per nm²; hydrogen-bonded; its class is unchecked against measurements", "r²SCAN+rVV10": -0.52, "rev-vdW-DF2": -0.45, "RPBE-D3": -0.48, "HSE06-D3": -0.55, "ωB97M-V": -0.52}, {"member": "HCl", "note": "1.0 per nm²; hydrogen-bonded; the search also met a lower product of a reaction, at -0.85 eV in r²SCAN+rVV10; its class is unchecked against measurements", "r²SCAN+rVV10": -0.49, "rev-vdW-DF2": -0.41, "RPBE-D3": -0.43, "HSE06-D3": -0.48, "ωB97M-V": -0.48}], "agreement": {"margin": 0.05, "all methods": {"on_each_member's_sign": {"agree": 4, "disagree": 0}, "on_each_pair's_order": {"agree": 4, "disagree": 0, "too_close_to_tell": 2}}, "rev-vdW-DF2 against r²SCAN+rVV10": {"on_each_member's_sign": {"agree": 4, "disagree": 0}, "on_each_pair's_order": {"agree": 4, "disagree": 0, "too_close_to_tell": 2}, "mean_difference": 0.0625, "mean_absolute_difference_as_percent_of_the_mean_size": 14.1, "mean_absolute_difference_in_changes_between_members_as_percent_of_their_mean_size": 20.0}, "RPBE-D3 against r²SCAN+rVV10": {"on_each_member's_sign": {"agree": 4, "disagree": 0}, "on_each_pair's_order": {"agree": 4, "disagree": 0, "too_close_to_tell": 2}, "mean_difference": 0.0475, "mean_absolute_difference_as_percent_of_the_mean_size": 10.7, "mean_absolute_difference_in_changes_between_members_as_percent_of_their_mean_size": 16.9}, "HSE06-D3 against r²SCAN+rVV10": {"on_each_member's_sign": {"agree": 4, "disagree": 0}, "on_each_pair's_order": {"agree": 4, "disagree": 0, "too_close_to_tell": 2}, "mean_difference": -0.0275, "mean_absolute_difference_as_percent_of_the_mean_size": 7.3, "mean_absolute_difference_in_changes_between_members_as_percent_of_their_mean_size": 29.2}, "ωB97M-V against r²SCAN+rVV10": {"on_each_member's_sign": {"agree": 4, "disagree": 0}, "on_each_pair's_order": {"agree": 4, "disagree": 0, "too_close_to_tell": 2}, "mean_difference": -0.0075, "mean_absolute_difference_as_percent_of_the_mean_size": 2.8, "mean_absolute_difference_in_changes_between_members_as_percent_of_their_mean_size": 20.0}}}]}